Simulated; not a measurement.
{"material": "P2₁/c Ba₃As₁₄(011) on Pbca ZnAs(001)", "family": "junctions of semiconductors and insulators", "design": {"substrate": "ZnAs", "film": "Ba3As14", "fit": 1}, "method": "One abrupt interface between two stoichiometric slabs in vacuum, at 0 K, with the film strained to the substrate. Indices are on the axes of each space group's standard setting. Each crystal was relaxed beforehand in r²SCAN+rVV10 in VASP. The learned potential PET-MAD ranked its faces and endings, and with D3 chose the arrangement, and but for magnetic metals and some other magnets set the film's thinning and inner displacements and each slab's far face, which DFT holds as they are. r²SCAN+rVV10 in our DFT code (PAW, 480 eV, dipole correction) relaxed up to 6 Å on each side of the interface, and the same atoms of each slab alone, for up to three pairs of endings. The values are those of the pair with the highest work of separation less the cost of its two cuts, which is the potential's less what the bare slabs gain in DFT. Band edges are those of the unstrained bulk crystals in HSE06, plus any spin–orbit shift, lined up by the atoms' potentials in each slab's middle, and followed to the interface along any field there. The spin–orbit shifts of ZnAs and Ba₃As₁₄ are from r²SCAN in VASP.", "check_against_measurements": {"summary": "The valence offsets were compared with published measurements on 103 pairs, whatever face was measured, and the conduction offsets on 40, many of them derived from measured gaps. They were 0.91 and 0.93 eV off (root mean square). Half of the valence offsets were within 0.38 eV, but 19 missed by over 1 eV, and the worst by 3.9 eV. Sorted afterwards, those with a face that is said to be made neutral by a partly filled plane, or with a warning of a field, did no better than predicting no change, and those with a gap of over 6 eV were about 1.2 eV off. The work and the dipole are unchecked. About a fifth of the library was added after this comparison: most of its magnets, ordered alloys and semimetals, every crystal of over 24 atoms, and those with Pr, Nd or a noble gas.", "properties": {"valence offset": {"bar": "missed, with a mean error in a change of 0.92 eV, against a bar of 0.35 and 1.76 for predicting no change", "least_change_taken_as_resolved": "0.95 eV"}, "conduction offset": {"bar": "missed, with a mean error in a change of 0.70 eV, against a bar of 0.35 and 1.42 for predicting no change", "least_change_taken_as_resolved": "0.95 eV"}}}, "warnings": ["Only those faces of Ba₃As₁₄ that have small cells were tried, so it may have one of lower energy.", "Nothing tests how far the two crystals would react in time, or whether this interface could be grown. Other faces, endings or oxygen contents can give very different values."], "caution": "Some of these results are doubtful; see the notes after them.", "substrate": {"formula": "ZnAs", "space_group": "Pbca", "lattice_lengths_A": [5.661, 7.215, 7.531], "face": "(001)", "cells_in_the_ending": 1, "outer_planes_before_relaxing": "Zn₂As₂, Zn₂As₂ at 1.9 Å", "on_the_relaxed_bare_face": "each element's outermost atom lies at a depth of 0.0 Å for As and 0.6 Å for Zn", "hse06_gap_eV": 0.91, "r2scan_rvv10_gap_without_spin_orbit_coupling_eV": 0.78, "spin_orbit_coupling_included": true, "bare_ionisation_energy_eV": 4.86, "bare_electron_affinity_eV": 3.95}, "film": {"formula": "Ba3As14", "space_group": "P2_1/c", "lattice_lengths_A": [6.878, 13.681, 12.175], "face": "(011)", "cells_in_the_ending": 1, "outer_planes_before_relaxing": "As, BaAs at 1.3 Å, As at 1.7 Å, As at 2.1 Å (the cut goes through a plane of As₃, and leaves it partly filled, with As)", "on_the_relaxed_bare_face": "each element's outermost atom lies at a depth of 0.0 Å for As and 1.7 Å for Ba", "note": "The lattice lengths are the unstrained crystal's, and the bare levels the strained film's.", "hse06_gap_eV": 1.72, "r2scan_rvv10_gap_without_spin_orbit_coupling_eV": 1.4, "spin_orbit_coupling_included": true, "bare_ionisation_energy_eV": 5.01, "bare_electron_affinity_eV": 3.29}, "fit": "1 cell of Ba₃As₁₄(011) on 3 of ZnAs(001), with [100] along [010], in 122.5 Å² and 246 atoms; the film is strained by +4.9% and +0.0% in the plane and −1.2% along its normal", "values": {"valence_offset_eV": -0.56, "conduction_offset_eV": 0.24, "work_of_separation_J_per_m2": 0.17, "shortest_distance_across_A": 2.43, "interface_dipole_eV": -0.41, "alignment": "straddling (type I), with the lower conduction edge in ZnAs and the higher valence edge in ZnAs"}, "standard_errors": {}, "definitions": {"valence_offset_eV": "The film's valence edge less the substrate's.", "conduction_offset_eV": "The film's conduction edge less the substrate's.", "work_of_separation_J_per_m2": "The energy to part the interface into two relaxed slabs, with the film still strained.", "shortest_distance_across_A": "The shortest distance between an atom of the substrate and one of the film.", "interface_dipole_eV": "How far joining raises the film's levels against the substrate's, from where a common vacuum level puts them."}, "search": ["the learned potential PET-MAD, with D3's dispersion, relaxed 32 placings, and has a work of separation of 0.38 J/m² for this one", "ZnAs ends, before relaxing and in one cell of its face, in Zn₂As₂, Zn₂As₂ at 1.9 Å", "Ba₃As₁₄ ends, before relaxing and in one cell of its face, in As, BaAs at 1.3 Å, As at 1.7 Å, As at 2.1 Å (the cut goes through a plane of As₃, and leaves it partly filled, with As)"], "other_endings": [], "bonding": "shortest distance across 2.43 Å (As–As, the film's atom first); contacts within 1.17 times their covalent radii and 0.7 Å of both atoms' shortest: As–As 0.8 per nm² at 2.43 Å, As–Zn 1.6 per nm² at 2.47–2.69 Å, Ba–As 1.6 per nm² at 3.46–3.76 Å", "structure": {"cell_A": [[0.0, 7.215, 0.0], [-16.983, 0.0, 0.0], [0.0, 0.0, 61.44]], "symbols": "Zn Zn As As As As Zn Zn Zn Zn As As As As Zn Zn Zn Zn As As As As Zn Zn Zn Zn As As As As Zn Zn Zn Zn As As As As Zn Zn Zn Zn As As As As Zn Zn Zn Zn As As As As Zn Zn Zn Zn As As As As Zn Zn Zn Zn As As As As Zn Zn Zn Zn As As As As Zn Zn Zn Zn As As As As Zn Zn Zn Zn As As As As Zn Zn Zn Zn As As As As Zn Zn Zn Zn As As As As Zn Zn Zn Zn As As As As Zn Zn Zn Zn As As As As Zn Zn Zn Zn As As As As Zn Zn Zn Zn As As As As Zn Zn As As Ba As As As As As As Ba As As As As As As Ba Ba As As As As As As Ba As As As As As As As Ba As As Ba As As As As As As As Ba As As As As As As Ba Ba As As As As As As Ba As As As As As As As Ba As As Ba As As As As As As As Ba As As As As As As Ba Ba As As As As As As Ba As As As As As As Ba As As", "substrate_atoms": 144, "positions_from_the_learned_potential_A": [[-8.43, 6.19, 7.49], [-11.39, 2.58, 7.49], [-7.72, 4.0, 6.94], [-6.43, 0.39, 6.94], [-9.24, 3.06, 8.6], [-10.58, 6.67, 8.6], [-8.02, 1.01, 8.91], [-6.15, 4.62, 8.9], [-11.05, 0.87, 10.58], [-8.77, 4.47, 10.58], [-6.46, 3.09, 10.84], [-7.69, 6.69, 10.85], [-10.54, 4.14, 12.36], [-9.27, 0.53, 12.36], [-5.88, 6.38, 12.6], [-8.27, 2.77, 12.6], [-8.71, 6.38, 14.36], [-11.1, 2.77, 14.36], [-7.71, 4.14, 14.6], [-6.44, 0.53, 14.6], [-9.27, 3.07, 16.12], [-10.54, 6.68, 16.12], [-8.27, 0.84, 16.36], [-5.88, 4.44, 16.36], [-11.1, 0.84, 18.12], [-8.71, 4.44, 18.12], [-6.44, 3.07, 18.36], [-7.71, 6.68, 18.36], [-10.54, 4.14, 19.89], [-9.27, 0.53, 19.89], [-5.88, 6.38, 20.13], [-8.27, 2.77, 20.13], [-8.71, 6.38, 21.89], [-11.1, 2.77, 21.89], [-7.71, 4.14, 22.13], [-6.44, 0.53, 22.13], [-9.28, 3.1, 23.65], [-10.51, 6.71, 23.64], [-8.2, 0.87, 23.9], [-5.92, 4.47, 23.9], [-10.74, 1.08, 25.52], [-8.91, 4.65, 25.56], [-6.4, 3.13, 25.95], [-7.75, 6.72, 25.94], [-10.62, 4.05, 27.58], [-9.29, 0.48, 27.56], [-5.63, 6.27, 27.12], [-8.58, 2.67, 27.03], [-2.77, 6.19, 7.49], [-5.73, 2.58, 7.49], [-2.06, 4.0, 6.94], [-0.77, 0.39, 6.94], [-3.58, 3.06, 8.6], [-4.92, 6.67, 8.6], [-2.36, 1.01, 8.91], [-0.49, 4.62, 8.9], [-5.39, 0.87, 10.58], [-3.11, 4.47, 10.58], [-0.8, 3.09, 10.84], [-2.03, 6.69, 10.85], [-4.88, 4.14, 12.36], [-3.61, 0.53, 12.36], [-0.22, 6.38, 12.6], [-2.61, 2.77, 12.6], [-3.05, 6.38, 14.36], [-5.44, 2.77, 14.36], [-2.05, 4.14, 14.6], [-0.78, 0.53, 14.6], [-3.61, 3.07, 16.12], [-4.88, 6.68, 16.12], [-2.61, 0.84, 16.36], [-0.22, 4.44, 16.36], [-5.44, 0.84, 18.12], [-3.05, 4.44, 18.12], [-0.78, 3.07, 18.36], [-2.05, 6.68, 18.36], [-4.88, 4.14, 19.89], [-3.61, 0.53, 19.89], [-0.22, 6.38, 20.13], [-2.61, 2.77, 20.13], [-3.05, 6.38, 21.89], [-5.44, 2.77, 21.89], [-2.05, 4.14, 22.13], [-0.78, 0.53, 22.13], [-3.63, 3.12, 23.68], [-4.88, 6.71, 23.69], [-2.6, 0.87, 23.92], [-0.3, 4.48, 23.88], [-5.23, 1.05, 25.62], [-3.3, 4.63, 25.66], [-0.86, 3.04, 25.85], [-2.12, 6.73, 26.04], [-4.93, 4.08, 27.64], [-3.65, 0.49, 27.68], [-0.29, 6.38, 27.7], [-2.9, 2.71, 27.24], [-14.09, 6.19, 7.49], [-0.07, 2.58, 7.49], [-13.38, 4.0, 6.94], [-12.09, 0.39, 6.94], [-14.9, 3.06, 8.6], [-16.24, 6.67, 8.6], [-13.68, 1.01, 8.91], [-11.81, 4.62, 8.9], [-16.71, 0.87, 10.58], [-14.43, 4.47, 10.58], [-12.12, 3.09, 10.84], [-13.36, 6.69, 10.85], [-16.21, 4.14, 12.36], [-14.93, 0.53, 12.36], [-11.54, 6.38, 12.6], [-13.93, 2.77, 12.6], [-14.37, 6.38, 14.36], [-16.76, 2.77, 14.36], [-13.38, 4.14, 14.6], [-12.1, 0.53, 14.6], [-14.93, 3.07, 16.12], [-16.21, 6.68, 16.12], [-13.93, 0.84, 16.36], [-11.54, 4.44, 16.36], [-16.76, 0.84, 18.12], [-14.37, 4.44, 18.12], [-12.1, 3.07, 18.36], [-13.38, 6.68, 18.36], [-16.21, 4.14, 19.89], [-14.93, 0.53, 19.89], [-11.54, 6.38, 20.13], [-13.93, 2.77, 20.13], [-14.37, 6.38, 21.89], [-16.76, 2.77, 21.89], [-13.38, 4.14, 22.13], [-12.1, 0.53, 22.13], [-14.96, 3.01, 23.58], [-16.21, 6.7, 23.68], [-13.88, 0.82, 23.83], [-11.54, 4.5, 23.85], [-16.77, 0.85, 25.66], [-14.41, 4.81, 25.14], [-12.01, 3.1, 25.81], [-13.34, 6.79, 25.88], [-16.13, 4.43, 26.83], [-14.99, 0.52, 27.45], [-11.2, 6.24, 26.94], [-14.32, 2.52, 26.29], [-5.07, 1.85, 54.5], [-3.63, 3.41, 53.49], [-7.0, 4.05, 52.82], [-5.14, 0.19, 52.74], [-2.77, 7.11, 52.21], [-10.6, 5.63, 51.98], [-2.17, 2.17, 51.95], [-10.05, 3.37, 51.43], [-8.75, 7.0, 51.07], [-0.43, 5.05, 50.73], [-5.86, 1.61, 50.86], [-4.17, 3.3, 50.99], [-14.96, 0.48, 50.65], [-7.35, 5.45, 49.89], [-10.96, 6.79, 49.84], [-8.96, 3.75, 49.26], [-12.58, 2.6, 49.35], [-4.18, 6.39, 49.25], [-16.43, 1.85, 49.28], [-14.33, 6.07, 49.01], [-0.98, 0.14, 48.5], [-10.55, 5.2, 48.09], [-4.05, 2.45, 47.7], [-2.27, 4.04, 47.64], [-8.16, 0.56, 47.62], [-16.4, 5.78, 47.56], [-15.23, 2.22, 47.18], [-6.07, 3.6, 46.85], [-14.49, 7.18, 46.75], [-10.98, 1.92, 46.51], [-5.44, 5.85, 46.26], [-3.06, 5.45, 45.8], [-1.15, 1.46, 45.53], [-9.55, 3.47, 45.35], [-4.74, 2.17, 45.28], [-13.14, 4.16, 45.09], [-11.21, 0.18, 44.83], [-8.83, 7.01, 44.38], [-3.3, 3.7, 44.12], [-16.76, 5.68, 43.87], [-8.21, 2.05, 43.78], [-16.03, 3.42, 43.45], [-14.87, 7.06, 43.06], [-6.12, 5.1, 43.01], [-12.02, 1.58, 42.99], [-10.24, 3.19, 42.93], [-3.8, 0.43, 42.62], [-13.36, 5.47, 42.03], [-16.97, 6.81, 41.68], [-14.92, 3.76, 41.31], [-1.63, 2.79, 41.31], [-10.12, 6.42, 41.32], [-5.33, 1.84, 41.32], [-3.28, 6.01, 40.93], [-6.88, 0.13, 40.58], [-16.44, 5.17, 40.0], [-10.02, 2.43, 39.69], [-8.23, 4.02, 39.63], [-14.13, 0.53, 39.61], [-5.38, 5.76, 39.55], [-4.22, 2.2, 39.17], [-12.04, 3.57, 38.84], [-3.48, 7.16, 38.75], [-16.95, 1.9, 38.5], [-11.4, 5.83, 38.25], [-9.03, 5.43, 37.79], [-7.11, 1.44, 37.53], [-15.52, 3.45, 37.34], [-10.7, 2.15, 37.28], [-2.12, 4.14, 37.08], [-0.19, 0.16, 36.82], [-14.8, 6.98, 36.37], [-9.27, 3.68, 36.11], [-5.75, 5.66, 35.87], [-14.18, 2.03, 35.78], [-5.02, 3.4, 35.45], [-3.85, 7.04, 35.05], [-12.08, 5.07, 35.0], [-1.0, 1.56, 34.98], [-16.2, 3.17, 34.92], [-9.7, 0.32, 34.65], [-2.29, 5.49, 34.03], [-5.93, 6.74, 33.61], [-3.84, 3.74, 33.32], [-7.57, 2.92, 33.39], [-16.02, 6.7, 33.36], [-11.07, 1.78, 33.25], [-9.25, 5.84, 33.02], [-12.74, 0.19, 32.5], [-5.37, 5.09, 31.97], [-16.48, 2.62, 31.85], [-14.49, 4.03, 31.98], [-3.16, 0.41, 31.59], [-11.34, 5.68, 31.55], [-9.73, 1.97, 31.19], [-1.3, 3.8, 30.6], [-9.27, 6.85, 30.78], [-0.46, 6.06, 30.17], [-15.01, 5.64, 30.21], [-12.5, 1.73, 29.58], [-16.78, 2.23, 29.44], [-14.95, 3.7, 28.81]], "relaxed_positions_A": [[-8.43, 6.19, 7.49], [-11.39, 2.58, 7.49], [-7.72, 4.0, 6.94], [-6.43, 0.39, 6.94], [-9.24, 3.06, 8.6], [-10.58, 6.67, 8.6], [-8.02, 1.01, 8.91], [-6.15, 4.62, 8.9], [-11.05, 0.87, 10.58], [-8.77, 4.47, 10.58], [-6.46, 3.09, 10.84], [-7.69, 6.69, 10.85], [-10.54, 4.14, 12.36], [-9.27, 0.53, 12.36], [-5.88, 6.38, 12.6], [-8.27, 2.77, 12.6], [-8.71, 6.38, 14.36], [-11.1, 2.77, 14.36], [-7.71, 4.14, 14.6], [-6.44, 0.53, 14.6], [-9.27, 3.07, 16.12], [-10.54, 6.68, 16.12], [-8.27, 0.84, 16.36], [-5.88, 4.44, 16.36], [-11.1, 0.84, 18.12], [-8.71, 4.44, 18.12], [-6.44, 3.07, 18.36], [-7.71, 6.68, 18.36], [-10.54, 4.14, 19.89], [-9.27, 0.53, 19.89], [-5.88, 6.38, 20.13], [-8.27, 2.77, 20.13], [-8.71, 6.38, 21.89], [-11.1, 2.77, 21.89], [-7.71, 4.14, 22.13], [-6.44, 0.53, 22.13], [-9.27, 3.07, 23.66], [-10.52, 6.68, 23.63], [-8.19, 0.84, 23.92], [-5.93, 4.44, 23.93], [-10.76, 1.04, 25.53], [-8.99, 4.65, 25.57], [-6.41, 3.1, 25.96], [-7.75, 6.69, 25.93], [-10.63, 4.03, 27.62], [-9.28, 0.48, 27.55], [-5.6, 6.25, 27.05], [-8.59, 2.68, 27.03], [-2.77, 6.19, 7.49], [-5.73, 2.58, 7.49], [-2.06, 4.0, 6.94], [-0.77, 0.39, 6.94], [-3.58, 3.06, 8.6], [-4.92, 6.67, 8.6], [-2.36, 1.01, 8.91], [-0.49, 4.62, 8.9], [-5.39, 0.87, 10.58], [-3.11, 4.47, 10.58], [-0.8, 3.09, 10.84], [-2.03, 6.69, 10.85], [-4.88, 4.14, 12.36], [-3.61, 0.53, 12.36], [-0.22, 6.38, 12.6], [-2.61, 2.77, 12.6], [-3.05, 6.38, 14.36], [-5.44, 2.77, 14.36], [-2.05, 4.14, 14.6], [-0.78, 0.53, 14.6], [-3.61, 3.07, 16.12], [-4.88, 6.68, 16.12], [-2.61, 0.84, 16.36], [-0.22, 4.44, 16.36], [-5.44, 0.84, 18.12], [-3.05, 4.44, 18.12], [-0.78, 3.07, 18.36], [-2.05, 6.68, 18.36], [-4.88, 4.14, 19.89], [-3.61, 0.53, 19.89], [-0.22, 6.38, 20.13], [-2.61, 2.77, 20.13], [-3.05, 6.38, 21.89], [-5.44, 2.77, 21.89], [-2.05, 4.14, 22.13], [-0.78, 0.53, 22.13], [-3.63, 3.08, 23.67], [-4.88, 6.68, 23.68], [-2.56, 0.83, 23.95], [-0.28, 4.43, 23.89], [-5.16, 1.06, 25.6], [-3.3, 4.62, 25.63], [-0.84, 3.0, 25.87], [-2.1, 6.7, 26.06], [-4.92, 4.07, 27.64], [-3.65, 0.47, 27.68], [-0.31, 6.35, 27.81], [-2.93, 2.68, 27.17], [-14.09, 6.19, 7.49], [-0.07, 2.58, 7.49], [-13.38, 4.0, 6.94], [-12.09, 0.39, 6.94], [-14.9, 3.06, 8.6], [-16.24, 6.67, 8.6], [-13.68, 1.01, 8.91], [-11.81, 4.62, 8.9], [-16.71, 0.87, 10.58], [-14.43, 4.47, 10.58], [-12.12, 3.09, 10.84], [-13.36, 6.69, 10.85], [-16.21, 4.14, 12.36], [-14.93, 0.53, 12.36], [-11.54, 6.38, 12.6], [-13.93, 2.77, 12.6], [-14.37, 6.38, 14.36], [-16.76, 2.77, 14.36], [-13.38, 4.14, 14.6], [-12.1, 0.53, 14.6], [-14.93, 3.07, 16.12], [-16.21, 6.68, 16.12], [-13.93, 0.84, 16.36], [-11.54, 4.44, 16.36], [-16.76, 0.84, 18.12], [-14.37, 4.44, 18.12], [-12.1, 3.07, 18.36], [-13.38, 6.68, 18.36], [-16.21, 4.14, 19.89], [-14.93, 0.53, 19.89], [-11.54, 6.38, 20.13], [-13.93, 2.77, 20.13], [-14.37, 6.38, 21.89], [-16.76, 2.77, 21.89], [-13.38, 4.14, 22.13], [-12.1, 0.53, 22.13], [-14.95, 3.0, 23.58], [-16.22, 6.66, 23.67], [-13.9, 0.81, 23.86], [-11.56, 4.47, 23.86], [-16.75, 0.79, 25.69], [-14.31, 4.7, 25.23], [-12.02, 3.09, 25.85], [-13.33, 6.76, 25.89], [-16.14, 4.42, 26.87], [-15.0, 0.45, 27.46], [-11.21, 6.23, 27.01], [-14.28, 2.53, 26.54], [-5.05, 1.88, 54.58], [-3.62, 3.44, 53.58], [-6.98, 4.08, 52.9], [-5.13, 0.22, 52.82], [-2.75, 7.14, 52.3], [-10.58, 5.66, 52.07], [-2.15, 2.2, 52.03], [-10.03, 3.41, 51.52], [-8.73, 7.03, 51.15], [-0.41, 5.08, 50.81], [-5.84, 1.64, 50.94], [-4.15, 3.33, 51.07], [-14.94, 0.51, 50.73], [-7.33, 5.49, 49.97], [-10.94, 6.82, 49.92], [-8.94, 3.79, 49.35], [-12.56, 2.64, 49.43], [-4.17, 6.42, 49.34], [-16.41, 1.88, 49.36], [-14.32, 6.1, 49.09], [-0.96, 0.17, 48.58], [-10.53, 5.23, 48.18], [-4.03, 2.48, 47.78], [-2.25, 4.08, 47.72], [-8.14, 0.59, 47.7], [-16.38, 5.81, 47.64], [-15.22, 2.26, 47.26], [-6.05, 3.63, 46.93], [-14.47, 7.21, 46.84], [-10.96, 1.96, 46.59], [-5.42, 5.88, 46.34], [-3.05, 5.48, 45.88], [-1.13, 1.5, 45.62], [-9.54, 3.5, 45.43], [-4.72, 2.2, 45.37], [-13.12, 4.19, 45.17], [-11.19, 0.21, 44.91], [-8.81, 7.04, 44.46], [-3.28, 3.74, 44.2], [-16.75, 5.72, 43.96], [-8.19, 2.08, 43.87], [-16.01, 3.45, 43.54], [-14.85, 7.09, 43.14], [-6.1, 5.13, 43.09], [-12.0, 1.62, 43.07], [-10.22, 3.22, 43.01], [-3.78, 0.46, 42.7], [-13.34, 5.51, 42.12], [-16.95, 6.85, 41.76], [-14.9, 3.8, 41.39], [-1.61, 2.83, 41.39], [-10.1, 6.45, 41.4], [-5.31, 1.88, 41.4], [-3.26, 6.05, 41.01], [-6.86, 0.16, 40.66], [-16.42, 5.2, 40.08], [-10.0, 2.46, 39.77], [-8.21, 4.06, 39.71], [-14.11, 0.57, 39.69], [-5.36, 5.79, 39.63], [-4.2, 2.23, 39.26], [-12.02, 3.61, 38.92], [-3.46, 7.19, 38.83], [-16.93, 1.93, 38.59], [-11.38, 5.86, 38.33], [-9.01, 5.46, 37.87], [-7.09, 1.47, 37.61], [-15.5, 3.48, 37.42], [-10.68, 2.18, 37.36], [-2.1, 4.17, 37.17], [-0.18, 0.19, 36.9], [-14.78, 7.02, 36.45], [-9.25, 3.72, 36.19], [-5.73, 5.69, 35.95], [-14.16, 2.06, 35.86], [-5.0, 3.43, 35.53], [-3.83, 7.07, 35.13], [-12.06, 5.11, 35.08], [-0.98, 1.59, 35.06], [-16.18, 3.2, 35.01], [-9.69, 0.42, 34.74], [-2.26, 5.54, 34.15], [-5.9, 6.76, 33.68], [-3.8, 3.79, 33.43], [-7.57, 3.02, 33.43], [-16.04, 6.55, 33.42], [-11.13, 1.87, 33.39], [-9.23, 5.99, 33.08], [-12.77, 0.22, 32.67], [-5.27, 5.14, 32.04], [-16.34, 2.45, 31.88], [-14.32, 3.96, 31.97], [-2.96, 0.64, 31.77], [-11.34, 5.78, 31.66], [-9.86, 2.14, 31.32], [-1.21, 3.73, 30.84], [-9.31, 7.06, 30.87], [-0.51, 6.08, 30.26], [-14.96, 5.61, 30.3], [-12.6, 1.58, 29.69], [-16.87, 2.16, 29.52], [-14.96, 3.7, 28.87]], "largest_force_eV_per_A": 0.079}, "notes_on_the_results": {"warnings": ["Ba₃As₁₄'s bare levels, and so the dipole, are those of its partly filled plane, and may be far from a real surface's. So may the line-up, where the crystals hardly bond.", "The joined cell has next to no gap in r²SCAN, so the offsets depend on how the states there are filled.", "The comparison with measurements had no search of the whole zone, and took every spin–orbit shift from r²SCAN, so it doesn't test how the edges of ZnAs are found here."]}, "run_times": ["structure search with the learned potential PET-MAD and D3 (246 atoms): 523 s on 16 vCPUs (AMD EPYC).", "r²SCAN+rVV10 potentials and edges of a bulk crystal in our DFT code, 2 runs (16 to 34 atoms): 7 to 16 s each on 16 vCPUs (AMD EPYC).", "HSE06 band edges of a bulk crystal in our DFT code (16 atoms): 13 s on 16 vCPUs (AMD EPYC).", "HSE06 band edges of a bulk crystal in our DFT code (34 atoms): 66 s on 60 vCPUs (Intel Xeon).", "r²SCAN+rVV10 relaxation of a slab in our DFT code, 3 runs (102 to 246 atoms): 150 to 3,782 s each on 16 vCPUs (Intel Xeon).", "r²SCAN+rVV10 single point of a slab in our DFT code (246 atoms): 291 s on 60 vCPUs (AMD EPYC).", "r²SCAN+rVV10 single point of a slab in our DFT code, 2 runs (102 to 144 atoms): 131 to 202 s each on 16 vCPUs (AMD EPYC).", "HSE06 band edges of ZnAs, at listed points and over the zone, in our DFT code (16 atoms): 15 s on 16 vCPUs (AMD EPYC).", "HSE06 band edges of Ba₃As₁₄, at listed points and over the zone, in our DFT code (34 atoms): 49 s on 16 vCPUs (AMD EPYC)."]}